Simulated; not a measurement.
{"material": "amorphous Si₉₀Sc₁₀ oxynitride with 37% N", "family": "silicate, aluminate and oxynitride glasses", "design": {"Al": 0, "Mg": 0, "Sr": 0, "La": 0, "Y": 0, "Sc": 10, "Ta": 0, "Ti": 0, "nitrogen": 37}, "nominal_atomic_percent": {"Si": 34.02, "Sc": 3.78, "O": 39.19, "N": 23.01}, "method": "One small cell of this glass, which a learned potential quenched from the melt. r²SCAN in the DFT code relaxed the atoms without spin, in a cell whose volume the potential had set, and HSE06 was run on the result. A gap lies between a cell's highest filled and lowest empty levels at Γ, so tail and defect states count. The formation energy is from the elements' crystals and O₂ and N₂ molecules, with no correction. The quench is many orders of magnitude faster than any real melt's, and the glass has no hydrogen or pores, so a deposited film may be denser or lighter. This composition may crystallise, unmix or lose nitrogen when it is really melted.", "check_against_measurements": "None of these values has been checked against measurements.", "atoms_in_the_cell": {"N": 19, "O": 32, "Sc": 3, "Si": 28}, "shows_crystalline_order": false, "formation_energy_ev_per_atom": -2.149, "r2scan_gap_ev": 2.163, "hse06_gap_ev": 3.314, "relaxation": {"converged": true, "steps": 9, "energy_change_ev": -0.177, "largest_force_left_ev_per_angstrom": 0.022}, "structure_from_the_learned_potential": {"cubic_cell_side_angstrom": 10.171, "positions_angstrom": {"N": [[5.768, 1.164, 7.413], [0.71, 7.382, 6.44], [7.144, 1.171, 2.608], [3.59, 1.233, 9.079], [6.387, 6.876, 8.833], [7.128, 4.015, 7.657], [5.307, 5.429, 4.176], [3.694, 4.139, 9.02], [1.626, 2.069, 7.745], [7.386, 8.65, 1.252], [10.143, 0.06, 2.682], [8.283, 6.07, 10.073], [9.823, 7.608, 1.5], [1.995, 8.489, 4.553], [3.215, 0.081, 6.386], [9.33, 8.249, 4.171], [5.432, 0.605, 4.633], [3.043, 0.31, 3.538], [0.624, 0.697, 5.4]], "O": [[5.131, 8.619, 6.738], [9.493, 3.022, 6.41], [4.118, 7.743, 3.1], [4.987, 10.051, 1.951], [8.251, 0.387, 4.916], [2.072, 8.704, 1.657], [7.356, 4.035, 2.868], [5.161, 9.248, 9.162], [5.15, 5.817, 1.436], [7.028, 2.529, 5.386], [6.364, 1.011, 0.07], [9.515, 0.685, 7.815], [7.525, 6.635, 3.132], [9.304, 5.399, 7.449], [1.49, 9.429, 8.117], [0.457, 7.032, 9.135], [1.919, 2.893, 0.34], [4.793, 3.416, 6.19], [1.077, 3.644, 2.758], [4.523, 2.486, 2.384], [9.426, 2.903, 0.865], [0.286, 9.918, 0.071], [3.669, 7.111, 8.457], [3.921, 5.787, 6.526], [2.794, 4.254, 4.765], [3.019, 5.388, 2.527], [1.741, 5.327, 7.763], [7.968, 5.074, 5.232], [8.61, 8.672, 8.884], [0.656, 5.128, 0.703], [0.867, 5.989, 4.037], [6.386, 4.044, 0.002]], "Sc": [[7.549, 2.85, 1.358], [4.48, 4.045, 0.931], [2.645, 8.023, 6.68]], "Si": [[4.271, 4.685, 5.344], [5.25, 0.714, 9.034], [0.557, 7.44, 4.762], [9.627, 10.025, 4.228], [6.182, 2.782, 6.785], [2.655, 2.757, 9.042], [8.491, 7.828, 2.595], [4.533, 1.008, 3.088], [4.469, 6.192, 2.823], [4.983, 0.104, 6.215], [5.165, 7.898, 8.276], [0.438, 6.295, 7.664], [0.666, 3.566, 1.165], [9.988, 9.603, 8.749], [3.32, 5.461, 8.059], [8.474, 4.31, 6.584], [9.917, 6.382, 0.31], [7.633, 7.707, 9.865], [2.88, 8.81, 3.047], [7.041, 5.164, 9.141], [2.146, 0.097, 4.958], [0.178, 1.702, 6.807], [2.49, 0.592, 7.896], [6.553, 0.008, 1.486], [7.07, 5.244, 3.867], [7.022, 1.243, 4.322], [0.482, 9.189, 1.518], [1.87, 4.806, 3.545]]}}, "structure_relaxed_by_dft": {"cubic_cell_side_angstrom": 10.171, "positions_angstrom": {"N": [[5.759, 1.142, 7.418], [0.731, 7.325, 6.419], [7.144, 1.161, 2.614], [3.582, 1.244, 9.078], [6.383, 6.889, 8.854], [7.109, 4.016, 7.643], [5.316, 5.416, 4.159], [3.674, 4.15, 9.069], [1.598, 2.087, 7.772], [7.381, 8.647, 1.266], [10.142, 0.12, 2.673], [8.295, 6.069, 10.057], [9.83, 7.632, 1.467], [1.973, 8.536, 4.571], [3.205, 0.129, 6.375], [9.341, 8.249, 4.139], [5.435, 0.614, 4.633], [3.038, 0.343, 3.535], [0.601, 0.702, 5.411]], "O": [[5.083, 8.614, 6.731], [9.493, 3.029, 6.41], [4.096, 7.747, 3.159], [4.974, 10.026, 1.982], [8.247, 0.344, 4.907], [2.065, 8.712, 1.695], [7.336, 4.017, 2.871], [5.11, 9.23, 9.161], [5.195, 5.881, 1.447], [7.07, 2.507, 5.396], [6.343, 0.978, 0.081], [9.477, 0.71, 7.828], [7.568, 6.6, 3.092], [9.291, 5.379, 7.443], [1.458, 9.462, 8.07], [0.469, 6.981, 9.106], [1.894, 2.865, 0.361], [4.808, 3.354, 6.136], [1.099, 3.647, 2.775], [4.553, 2.501, 2.37], [9.421, 2.895, 0.892], [0.309, 9.936, 0.065], [3.653, 7.095, 8.426], [4.001, 5.712, 6.557], [2.809, 4.279, 4.764], [3.065, 5.373, 2.504], [1.744, 5.268, 7.731], [7.973, 5.061, 5.217], [8.607, 8.68, 8.893], [0.649, 5.112, 0.712], [0.923, 6.03, 3.988], [6.39, 4.058, 0.01]], "Sc": [[7.553, 2.834, 1.39], [4.525, 4.091, 0.968], [2.567, 8.112, 6.704]], "Si": [[4.296, 4.656, 5.33], [5.238, 0.692, 9.043], [0.558, 7.451, 4.738], [9.633, 10.026, 4.209], [6.188, 2.751, 6.772], [2.635, 2.763, 9.075], [8.51, 7.818, 2.582], [4.539, 1.026, 3.083], [4.481, 6.214, 2.828], [4.976, 0.102, 6.205], [5.146, 7.88, 8.264], [0.445, 6.241, 7.648], [0.658, 3.553, 1.192], [9.953, 9.638, 8.764], [3.319, 5.435, 8.048], [8.457, 4.297, 6.57], [9.931, 6.381, 0.307], [7.648, 7.706, 9.885], [2.889, 8.84, 3.07], [7.039, 5.176, 9.143], [2.127, 0.129, 4.946], [0.162, 1.707, 6.814], [2.479, 0.629, 7.893], [6.542, 10.166, 1.511], [7.077, 5.24, 3.854], [7.034, 1.216, 4.319], [0.489, 9.228, 1.529], [1.904, 4.822, 3.526]]}}, "run_times": ["a learned potential's quench at 7 K/ps in LAMMPS, 4 melts to a run, 4 runs (397 to 402 atoms): 5,437 to 5,554 s each on 4 vCPUs (AMD EPYC).", "a learned potential's quench of 6 small cells in LAMMPS (82 atoms): 342 s on 4 vCPUs (AMD EPYC).", "r²SCAN relaxation, 6 runs (82 atoms): 17 to 89 s each on 16 vCPUs (AMD EPYC).", "r²SCAN single point, 6 runs (82 atoms): 6 to 17 s each on 16 vCPUs (AMD EPYC, Intel Xeon).", "HSE06 single point, 6 runs (82 atoms): 16 to 29 s each on 16 vCPUs (AMD EPYC, Intel Xeon)."]}